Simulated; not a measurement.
{"formula": "Pm3OSF5", "space_group": "Pm", "property": "band gap", "method": {"name": "HSE06, without phonons or spin–orbit coupling", "program": "our DFT code", "known_error": "In our tests on crystals other than halides to which it gave 4 to 6 eV, HSE06 missed 14 measured band gaps by 0.4 eV on average, nearly always too narrow, and 28 edges of absorption by as much, either way."}, "notes": ["Real 4f levels can lie within the gap, and absorb light below it.", "The remaining notes are on the crystal's structure and ground state.", "Pm is calculated as trivalent, with its 4f electrons held in the core, so their moment and levels are left out. Its PAW file is pslibrary's, regenerated with an added f projector that was set by agreement with VASP."], "values": {"band_gap_eV": 4.66, "gap_type": "direct", "valence_top_at": "Γ", "conduction_bottom_at": "Γ", "least_direct_gap_eV": 4.66}, "structure": {"cell": {"a": 9.591, "b": 3.793, "c": 9.641, "beta": 119.6}, "sites": [["Pm", "1a", 0, 0, 0], ["Pm", "1a", 0.168, 0, 0.6875], ["Pm", "1a", 0.454, 0, 0.1416], ["Pm", "1b", 0.2738, 0.5, 0.3775], ["Pm", "1b", 0.5742, 0.5, 0.8697], ["Pm", "1b", 0.7476, 0.5, 0.5593], ["O", "1a", 0.2526, 0, 0.2211], ["O", "1a", 0.4336, 0, 0.886], ["S", "1a", 0.5408, 0, 0.6057], ["S", "1b", 0.1961, 0.5, 0.9347], ["F", "1a", 0.1448, 0, 0.4347], ["F", "1a", 0.7115, 0, 0.3941], ["F", "1a", 0.7558, 0, 0.999], ["F", "1a", 0.9169, 0, 0.7071], ["F", "1b", 0.0136, 0.5, 0.1535], ["F", "1b", 0.2999, 0.5, 0.6468], ["F", "1b", 0.4926, 0.5, 0.3208], ["F", "1b", 0.5974, 0.5, 0.1246], ["F", "1b", 0.8241, 0.5, 0.8408], ["F", "1b", 0.9917, 0.5, 0.5583]], "relaxed_in": "r²SCAN", "starting_structure": "a guess, made by putting other elements into another crystal's structure, and relaxing or resizing it with learned potentials"}, "ground_state": {"method": "r²SCAN", "program": "our DFT code", "energy_above_hull_meV_per_atom": 0, "band_gap_eV": 4.02, "magnetic_order_without_4f_moments": "none"}, "run_times": {"this_property": ["Our DFT code, HSE06 single point with band energies (20 atoms, 20 k-points, bands at 6 k-points): 3.2 min on 16 vCPUs (Intel Xeon)."]}}